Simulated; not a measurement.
{"material": "Fm-3m RbBr(110) on F-43m InAs(110)", "family": "junctions of semiconductors and insulators", "design": {"substrate": "InAs", "film": "RbBr", "fit": 1}, "method": "One abrupt interface between two stoichiometric slabs in vacuum, at 0 K, with the film strained to the substrate. Indices are on the axes of each space group's standard setting. Each crystal was relaxed beforehand in r²SCAN+rVV10 in VASP. The learned potential PET-MAD ranked its faces and endings, and with D3 chose the arrangement, and but for magnetic metals and some other magnets set the film's thinning and inner displacements and each slab's far face, which DFT holds as they are. r²SCAN+rVV10 in our DFT code (PAW, 480 eV, dipole correction) relaxed up to 6 Å on each side of the interface, and the same atoms of each slab alone, for up to three pairs of endings. The values are those of the pair with the highest work of separation less the cost of its two cuts, which is the potential's less what the bare slabs gain in DFT. Band edges are those of the unstrained bulk crystals in HSE06, plus any spin–orbit shift from r²SCAN in VASP, lined up by the atoms' potentials in each slab's middle, and followed to the interface along any field there.", "check_against_measurements": {"summary": "The valence offsets were compared with published measurements on 103 pairs, whatever face was measured, and the conduction offsets on 40, many of them derived from measured gaps. They were 0.91 and 0.93 eV off (root mean square). Half of the valence offsets were within 0.38 eV, but 19 missed by over 1 eV, and the worst by 3.9 eV. Sorted afterwards, those with a face that is said to be made neutral by a partly filled plane, or with a warning of a field, did no better than predicting no change, and those with a gap of over 6 eV were about 1.2 eV off. The work and the dipole are unchecked. About a fifth of the library was added after this comparison: most of its magnets, ordered alloys and semimetals, every crystal of over 24 atoms, and those with Pr, Nd or a noble gas.", "properties": {"valence offset": {"bar": "missed, with a mean error in a change of 0.92 eV, against a bar of 0.35 and 1.76 for predicting no change", "least_change_taken_as_resolved": "0.95 eV"}, "conduction offset": {"bar": "missed, with a mean error in a change of 0.70 eV, against a bar of 0.35 and 1.42 for predicting no change", "least_change_taken_as_resolved": "0.95 eV"}}}, "known_limit": "Our DFT code often warns that a k-mesh, which is shifted off Γ, lacks the crystal's symmetry. For 107 bulk crystals with that warning, the HSE06 gaps were within 0.1 eV of VASP's. Its effect on the slabs is untested.", "warnings": ["Nothing tests how far the two crystals would react in time, or whether this interface could be grown. Other faces, endings or oxygen contents can give very different values."], "caution": "Some of these results are doubtful; see the notes after them.", "substrate": {"formula": "InAs", "space_group": "F-43m", "lattice_lengths_A": [6.088, 6.088, 6.088], "face": "(110)", "cells_in_the_ending": 1, "outer_planes_before_relaxing": "InAs, InAs at 2.2 Å", "on_the_relaxed_bare_face": "each element's outermost atom lies at a depth of 0.0 Å for As and 0.7 Å for In", "hse06_gap_eV": 0.29, "r2scan_rvv10_gap_without_spin_orbit_coupling_eV": 0.12, "spin_orbit_coupling_included": true, "bare_ionisation_energy_eV": 5.13, "bare_electron_affinity_eV": 4.84}, "film": {"formula": "RbBr", "space_group": "Fm-3m", "lattice_lengths_A": [6.857, 6.857, 6.857], "face": "(110)", "cells_in_the_ending": 1, "outer_planes_before_relaxing": "RbBr, RbBr at 2.4 Å", "on_the_relaxed_bare_face": "each element's outermost atom lies at a depth of 0.0 Å for Br and 0.0 Å for Rb", "note": "The lattice lengths are the unstrained crystal's, and the bare levels the strained film's.", "hse06_gap_eV": 5.36, "r2scan_rvv10_gap_without_spin_orbit_coupling_eV": 4.85, "spin_orbit_coupling_included": true, "bare_ionisation_energy_eV": 6.48, "bare_electron_affinity_eV": 1.12}, "fit": "3 cells of RbBr(110) on 4 of InAs(110), with [1-1-2] along [1-10], in 104.8 Å² and 136 atoms; the film is strained by +2.5% and +2.5% in the plane and −1.9% along its normal", "values": {"valence_offset_eV": -2.3, "conduction_offset_eV": 2.77, "work_of_separation_J_per_m2": 0.25, "shortest_distance_across_A": 2.77, "interface_dipole_eV": -0.95, "alignment": "straddling (type I), with the lower conduction edge in InAs and the higher valence edge in InAs"}, "standard_errors": {}, "definitions": {"valence_offset_eV": "The film's valence edge less the substrate's.", "conduction_offset_eV": "The film's conduction edge less the substrate's.", "work_of_separation_J_per_m2": "The energy to part the interface into two relaxed slabs, with the film still strained.", "shortest_distance_across_A": "The shortest distance between an atom of the substrate and one of the film.", "interface_dipole_eV": "How far joining raises the film's levels against the substrate's, from where a common vacuum level puts them."}, "search": ["the learned potential PET-MAD, with D3's dispersion, relaxed 32 placings, and has a work of separation of 0.25 J/m² for this one", "InAs ends, before relaxing and in one cell of its face, in InAs, InAs at 2.2 Å", "RbBr ends, before relaxing and in one cell of its face, in RbBr, RbBr at 2.4 Å"], "other_endings": [], "bonding": "shortest distance across 2.77 Å (Br–In, the film's atom first); contacts within 1.17 times their covalent radii and 0.7 Å of both atoms' shortest: Br–In 1.0 per nm² at 2.77 Å, Rb–As 3.8 per nm² at 3.50–3.56 Å, Rb–In 1.9 per nm² at 3.99–4.08 Å", "structure": {"cell_A": [[8.609, 0.0, 0.0], [0.0, 12.175, 0.0], [0.0, 0.0, 56.0]], "symbols": "In As In As In As In As In As In As In As In As In As In As In As In As In As In As In As In As In As In As In As In As In As In As In As In As In As In As In As In As In As In As In As In As In As In As In As In As In As In As In As In As In As In As In As In As Rb Br Rb Br Rb Br Rb Br Rb Br Rb Br Rb Br Rb Br Rb Br Rb Br Rb Br Rb Br Rb Br Rb Br Rb Br Rb Br Rb Br Rb Br Rb Br Rb Br Rb Br Rb Br Rb Br Rb Br", "substrate_atoms": 88, "positions_from_the_learned_potential_A": [[0.0, 0.43, 8.07], [2.16, 1.72, 7.34], [2.16, 3.03, 9.65], [0.01, 4.55, 9.77], [0.0, 0.02, 11.93], [2.16, 1.55, 11.87], [2.15, 3.04, 14.04], [0.0, 4.57, 14.04], [4.3, 6.09, 16.2], [2.15, 1.52, 16.2], [2.15, 3.04, 18.35], [4.3, 4.57, 18.35], [0.0, 0.0, 20.5], [2.15, 1.52, 20.5], [2.15, 3.04, 22.65], [0.0, 4.57, 22.65], [0.01, 0.02, 24.75], [2.13, 1.58, 24.84], [2.09, 3.09, 27.03], [8.59, 4.65, 27.05], [0.03, 0.37, 28.48], [2.12, 1.68, 29.29], [0.0, 6.52, 8.07], [2.16, 7.81, 7.34], [2.16, 9.12, 9.65], [0.01, 10.64, 9.77], [0.0, 6.11, 11.93], [2.16, 7.64, 11.87], [2.15, 9.13, 14.04], [0.0, 10.65, 14.04], [4.3, 12.18, 16.2], [2.15, 7.61, 16.2], [2.15, 9.13, 18.35], [4.3, 10.65, 18.35], [0.0, 6.09, 20.5], [2.15, 7.61, 20.5], [2.15, 9.13, 22.65], [0.0, 10.65, 22.65], [0.01, 6.1, 24.81], [2.16, 7.63, 24.83], [2.15, 9.06, 27.07], [0.0, 10.56, 26.85], [8.47, 6.44, 29.02], [2.15, 7.71, 29.35], [4.31, 0.43, 8.07], [6.46, 1.72, 7.34], [6.47, 3.03, 9.65], [4.31, 4.55, 9.77], [4.31, 0.02, 11.93], [6.46, 1.55, 11.87], [6.46, 3.04, 14.04], [4.3, 4.57, 14.04], [8.61, 6.09, 16.2], [6.46, 1.52, 16.2], [6.46, 3.04, 18.35], [8.61, 4.57, 18.35], [4.3, 0.0, 20.5], [6.46, 1.52, 20.5], [6.46, 3.04, 22.65], [4.3, 4.57, 22.65], [4.27, 0.03, 24.77], [6.45, 1.53, 24.81], [6.53, 3.03, 26.99], [4.32, 4.49, 26.87], [4.33, 0.48, 28.62], [6.54, 1.7, 29.29], [4.31, 6.52, 8.07], [6.46, 7.81, 7.34], [6.47, 9.12, 9.65], [4.31, 10.64, 9.77], [4.31, 6.11, 11.93], [6.46, 7.64, 11.87], [6.46, 9.13, 14.04], [4.3, 10.65, 14.04], [8.61, 12.18, 16.2], [6.46, 7.61, 16.2], [6.46, 9.13, 18.35], [8.61, 10.65, 18.35], [4.3, 6.09, 20.5], [6.46, 7.61, 20.5], [6.46, 9.13, 22.65], [4.3, 10.65, 22.65], [4.31, 6.11, 24.76], [6.46, 7.63, 24.81], [6.39, 9.15, 26.97], [4.25, 10.68, 26.93], [4.27, 6.47, 28.52], [6.31, 7.9, 29.27], [3.19, 12.12, 48.65], [6.07, 10.1, 48.66], [4.63, 8.07, 46.4], [1.75, 10.1, 46.41], [3.19, 12.13, 43.98], [0.32, 1.98, 43.98], [7.49, 12.13, 41.6], [1.75, 10.1, 41.6], [3.19, 12.13, 39.22], [6.06, 10.1, 39.22], [7.49, 12.13, 36.84], [1.75, 10.1, 36.84], [3.12, 12.12, 34.58], [0.31, 2.03, 34.54], [7.44, 0.05, 32.26], [1.55, 10.44, 32.2], [6.06, 4.0, 48.65], [0.33, 1.98, 48.66], [7.5, 12.13, 46.4], [4.62, 1.98, 46.41], [6.06, 4.01, 43.98], [3.19, 6.04, 43.98], [1.75, 4.01, 41.6], [4.62, 1.98, 41.6], [6.06, 4.01, 39.22], [0.32, 1.98, 39.22], [1.75, 4.01, 36.84], [4.62, 1.98, 36.84], [6.13, 4.05, 34.36], [3.24, 6.07, 34.34], [2.06, 3.67, 32.16], [4.69, 1.8, 32.45], [0.32, 8.06, 48.65], [3.2, 6.04, 48.66], [1.76, 4.01, 46.4], [7.49, 6.04, 46.41], [0.32, 8.07, 43.98], [6.06, 10.1, 43.98], [4.62, 8.07, 41.6], [7.49, 6.04, 41.6], [0.32, 8.07, 39.22], [3.19, 6.04, 39.22], [4.62, 8.07, 36.84], [7.49, 6.04, 36.84], [0.32, 8.02, 34.21], [6.06, 10.02, 34.44], [4.22, 8.45, 32.08], [8.02, 5.52, 31.61]], "relaxed_positions_A": [[0.0, 0.43, 8.07], [2.16, 1.72, 7.34], [2.16, 3.03, 9.65], [0.01, 4.55, 9.77], [0.0, 0.02, 11.93], [2.16, 1.55, 11.87], [2.15, 3.04, 14.04], [0.0, 4.57, 14.04], [4.3, 6.09, 16.2], [2.15, 1.52, 16.2], [2.15, 3.04, 18.35], [4.3, 4.57, 18.35], [0.0, 0.0, 20.5], [2.15, 1.52, 20.5], [2.15, 3.04, 22.65], [0.0, 4.57, 22.65], [0.0, 0.02, 24.76], [2.13, 1.58, 24.84], [2.09, 3.08, 27.05], [8.59, 4.65, 27.04], [0.03, 0.37, 28.51], [2.12, 1.68, 29.31], [0.0, 6.52, 8.07], [2.16, 7.81, 7.34], [2.16, 9.12, 9.65], [0.01, 10.64, 9.77], [0.0, 6.11, 11.93], [2.16, 7.64, 11.87], [2.15, 9.13, 14.04], [0.0, 10.65, 14.04], [4.3, 12.18, 16.2], [2.15, 7.61, 16.2], [2.15, 9.13, 18.35], [4.3, 10.65, 18.35], [0.0, 6.09, 20.5], [2.15, 7.61, 20.5], [2.15, 9.13, 22.65], [0.0, 10.65, 22.65], [0.0, 6.09, 24.82], [2.16, 7.63, 24.83], [2.16, 9.06, 27.08], [0.0, 10.57, 26.86], [8.48, 6.44, 29.03], [2.14, 7.73, 29.36], [4.31, 0.43, 8.07], [6.46, 1.72, 7.34], [6.47, 3.03, 9.65], [4.31, 4.55, 9.77], [4.31, 0.02, 11.93], [6.46, 1.55, 11.87], [6.46, 3.04, 14.04], [4.3, 4.57, 14.04], [8.61, 6.09, 16.2], [6.46, 1.52, 16.2], [6.46, 3.04, 18.35], [8.61, 4.57, 18.35], [4.3, 0.0, 20.5], [6.46, 1.52, 20.5], [6.46, 3.04, 22.65], [4.3, 4.57, 22.65], [4.27, 0.03, 24.78], [6.45, 1.53, 24.81], [6.53, 3.02, 27.0], [4.32, 4.49, 26.89], [4.33, 0.47, 28.67], [6.54, 1.71, 29.31], [4.31, 6.52, 8.07], [6.46, 7.81, 7.34], [6.47, 9.12, 9.65], [4.31, 10.64, 9.77], [4.31, 6.11, 11.93], [6.46, 7.64, 11.87], [6.46, 9.13, 14.04], [4.3, 10.65, 14.04], [8.61, 12.18, 16.2], [6.46, 7.61, 16.2], [6.46, 9.13, 18.35], [8.61, 10.65, 18.35], [4.3, 6.09, 20.5], [6.46, 7.61, 20.5], [6.46, 9.13, 22.65], [4.3, 10.65, 22.65], [4.3, 6.1, 24.77], [6.45, 7.62, 24.81], [6.39, 9.15, 26.98], [4.25, 10.68, 26.94], [4.27, 6.48, 28.55], [6.32, 7.91, 29.28], [3.21, 12.12, 48.63], [6.09, 10.1, 48.64], [4.65, 8.07, 46.38], [1.77, 10.09, 46.39], [3.21, 12.12, 43.96], [0.34, 1.98, 43.96], [7.51, 12.12, 41.58], [1.77, 10.09, 41.58], [3.21, 12.12, 39.2], [6.08, 10.09, 39.2], [7.51, 12.12, 36.82], [1.77, 10.09, 36.82], [3.14, 12.11, 34.57], [0.34, 2.04, 34.52], [7.45, 0.04, 32.3], [1.56, 10.4, 32.18], [6.08, 4.0, 48.63], [0.35, 1.98, 48.64], [7.52, 12.12, 46.38], [4.64, 1.98, 46.39], [6.08, 4.01, 43.96], [3.21, 6.04, 43.96], [1.77, 4.01, 41.58], [4.64, 1.98, 41.58], [6.08, 4.01, 39.2], [0.34, 1.98, 39.2], [1.77, 4.01, 36.82], [4.64, 1.98, 36.82], [6.14, 4.04, 34.38], [3.25, 6.08, 34.34], [2.09, 3.72, 32.15], [4.7, 1.81, 32.42], [0.34, 8.06, 48.63], [3.22, 6.04, 48.64], [1.78, 4.01, 46.38], [7.51, 6.03, 46.39], [0.34, 8.07, 43.96], [6.08, 10.09, 43.96], [4.64, 8.07, 41.58], [7.51, 6.04, 41.58], [0.34, 8.07, 39.2], [3.21, 6.04, 39.2], [4.64, 8.07, 36.82], [7.51, 6.04, 36.82], [0.31, 8.03, 34.25], [6.06, 10.03, 34.45], [4.24, 8.47, 32.11], [8.0, 5.51, 31.59]], "largest_force_eV_per_A": 0.026}, "notes_on_the_results": {"warnings": ["r²SCAN all but closes InAs's gap, so its edges are less sure."]}, "run_times": ["structure search with the learned potential PET-MAD and D3 (136 atoms): 230 s on 16 vCPUs (AMD EPYC).", "r²SCAN+rVV10 potentials and edges of a bulk crystal in our DFT code, 2 runs (2 atoms): 4 s each on 16 vCPUs (AMD EPYC).", "HSE06 band edges of a bulk crystal in our DFT code, 2 runs (2 atoms): 5 to 6 s each on 16 vCPUs (AMD EPYC).", "r²SCAN+rVV10 relaxation of a slab in our DFT code, 3 runs (48 to 136 atoms): 69 to 307 s each on 16 vCPUs (AMD EPYC, Intel Xeon).", "r²SCAN+rVV10 single point of a slab in our DFT code, 3 runs (48 to 136 atoms): 34 to 377 s each on 16 vCPUs (AMD EPYC, Intel Xeon)."]}